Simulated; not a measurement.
{"series": "Thermal ALD on NiSi(111) from NiCp2", "what_changes": "the co-reactant", "about": "These values are gathered from the members' own records, and the series may have further members that aren't given here. A pair of members is compared in the methods that have both. The methods disagree on it if two put it in opposite orders, each by more than any stated margin, and it's otherwise too close to tell if one is within that margin. Signs are counted likewise. A percentage is null where the mean size is within the margin. Agreement between methods doesn't show that they're right.", "quantities": [{"quantity": "the width of the film's window of self-limited growth up to 400 °C, in K (25 for each temperature in it)", "methods_and_checks": ["Our own mean-field simulations of thermal ALD on one face of the film, every 25 °C from 50 to 650 °C, with rate constants from plane-wave DFT: rev-vdW-DF2's structures and vibrations, and each functional's single points. Doses are 10 Pa of the precursor for 2 s and 100 Pa of each co-reactant for 10 s. optB88-vdW is close kin to rev-vdW-DF2, and RPBE has no dispersion, which can give a molecule a false barrier to landing. The model has only the film's own surface and buries free carbon only where a quantity says so, so it can miss the decomposition that ends a real window. It assumes that by-products never return, so that an uphill cycle can run, that a dose of Si or B limits itself, and that just one layer of a compound film can react in a cycle, and mixes freely. It also assumes that H and a co-reactant's own species don't crowd the precursor's, though in DFT's layers they do. Many windows rest on that, so a note gives rev-vdW-DF2's value with shared crowding where it differs. Each cycle has its own list of steps, whose choice can change a carbon-bearing precursor's growth hundreds of times, and decide whether there is any. A full layer can jam, since a step's products need their whole size in it, which can give a false lack of growth. Growth can be very sensitive to those sizes: making one residue 7% smaller cut one cycle's a hundredfold, and giving fragments that differ only in H their own sizes, in place of one, moved some onsets by over 200 K, in several functionals alike. Growth counts as the film's where it's near its composition, the precursor doesn't go on depositing with its residues, and no one foreign solid stays favoured, with over one atom a nm² of its foreign elements on the face, through all the doses (in unlimited growth, the precursor's) of the last cycle, or of most of the last ones where they swing. One usually is after some dose, so a real film may be impure. Growth doesn't count as self-limited where a longer dose of the precursor, or of a co-reactant with Al or Zn, was found to raise the deposit steeply, to several layers. All four functionals put every checked deposition from a halide, a carbonyl or RuO4 too far uphill, by about half of its enthalpy's mean size, so a lack of growth, or etching, may be false even where they agree. This model missed our pass mark against published processes (70% of each outcome right, and temperatures within 50 K, better than guessing their median and 75% in order). So did an earlier version, whose cases guided its changes. It ran at its own doses, on flat faces, and is fitted to no case, but wasn't built blind to any. Growth counted, self-limited or not, at any temperature that the paper tried, unless one foreign solid stayed favoured. The figures are rev-vdW-DF2's. Its new cases are too few for a pass. Of 6 processes that grew the metal, it grew it in 3, but all of those are just old cases with one more dose. In 6 that grew an oxide or a nitride, it grew no metal, but nothing else either. For 7 precursors, its temperatures of decomposition were a mean 219 K from the published ones (42% of the absolute temperature; +162 K with its sign), or 120 K (23%; +40 K) if their carbon can become graphite, against 85 K for guessing their median. Many of the published ones are only upper bounds, and one is disputed. On the old cases, which are no test of the changes, it grew the metal in 19 of the 24 that did (RPBE in 4, and rev-vdW-DF2 in 2 if every adsorbate crowds every other), and wrongly in 3 of the 11 that didn't. It was off by 78 K (16%; +58 K) in 18 lowest reported temperatures of growth, against 47 K for guessing, and by 267 K (50%; +255 K) in 8 of decomposition, or 126 K (24%; +37 K) with graphite, against 86 K. Temperatures outside 50 to 650 °C count as those ends, and without graphite 9 of the 15 precursors didn't decompose below 650 °C. Most of the processes that grew the metal burn the ligands of Ru, Rh or Ir, and none confirms the model's growth from a chloride, or of a silicide or an aluminide. The model also missed our pass mark on published processes for Co, Cu, Ni, Pt, W and four nitrides, with no silicide or aluminide among them. They were listed beforehand, but the model was then changed after runs on closely related cycles, and a few weren't calculated. In rev-vdW-DF2 it grew the metal in 13 of 15 that did (7 if every adsorbate crowds every other, and 4 in RPBE), though two of those were only a Cu precursor's own decomposition. The count stayed at 13 until more of nitrogen's steps were added, which made it 14, but that came after these results had been seen, so the gain is no test. It grew the metal in just 2 of 12 more that had been set aside as poorer tests. It grew a conducting nitride in 2 of 10 that did, and only from 450 °C. Of 28 that gave an oxide, another nitride or nothing, it wrongly grew the conductor in 11 (4 with that crowding), and nothing in 14. With O₂ or O₃ as the only co-reactant, all 12 processes of Co, Cu, Ni and W really gave oxides, but it gave the metal in 7. It was off by a mean 122 K (23% of the absolute temperature; +89 K with its sign) in 11 lowest reported temperatures of growth, most of all on the nitrides, against 79 K for guessing their median. In 11 temperatures of decomposition, many only bounds and none on Cu or Ni, it was off by 264 K (51%; +264 K), or 135 K (26%; +84 K) with graphite, against 66 K. Those figures count as 650 °C the 2 that didn't grow below that, and the 7 that didn't decompose (1 with graphite)."], "members": [{"member": "Si2Cl6 and then H2", "note": "The precursor's carbon has no sink in the model's main runs, so any that stays shuts the face, and limits the growth by assumption. A lack of deposition by the precursor alone, or a window's upper end, is therefore no sign that it's stable. In the other limit, if its carbon can also become graphite with no barrier, which may be too easy, the precursor alone first goes on depositing at 525 °C in rev-vdW-DF2. Only bare C atoms and chains become graphite, so any other fragments can jam the face, and delay that by over 100 K.", "rev-vdW-DF2": 0.0, "r²SCAN+rVV10": 0.0, "optB88-vdW": 0.0, "RPBE": 0.0}, {"member": "Si2H6", "note": "The precursor's carbon has no sink in the model's main runs, so any that stays shuts the face, and limits the growth by assumption. A lack of deposition by the precursor alone, or a window's upper end, is therefore no sign that it's stable. In the other limit, if its carbon can also become graphite with no barrier, which may be too easy, the precursor alone first goes on depositing at 525 °C in rev-vdW-DF2. Only bare C atoms and chains become graphite, so any other fragments can jam the face, and delay that by over 100 K.", "rev-vdW-DF2": 0.0, "r²SCAN+rVV10": 0.0, "optB88-vdW": 0.0, "RPBE": 0.0}, {"member": "Si3H8", "note": "The precursor's carbon has no sink in the model's main runs, so any that stays shuts the face, and limits the growth by assumption. A lack of deposition by the precursor alone, or a window's upper end, is therefore no sign that it's stable. In the other limit, if its carbon can also become graphite with no barrier, which may be too easy, the precursor alone first goes on depositing at 525 °C in rev-vdW-DF2. Only bare C atoms and chains become graphite, so any other fragments can jam the face, and delay that by over 100 K.", "rev-vdW-DF2": 0.0, "r²SCAN+rVV10": 0.0, "optB88-vdW": 0.0, "RPBE": 0.0}, {"member": "SiCl4 and then H2", "note": "The precursor's carbon has no sink in the model's main runs, so any that stays shuts the face, and limits the growth by assumption. A lack of deposition by the precursor alone, or a window's upper end, is therefore no sign that it's stable. In the other limit, if its carbon can also become graphite with no barrier, which may be too easy, the precursor alone first goes on depositing at 525 °C in rev-vdW-DF2. Only bare C atoms and chains become graphite, so any other fragments can jam the face, and delay that by over 100 K.", "rev-vdW-DF2": 0.0, "r²SCAN+rVV10": 0.0, "optB88-vdW": 0.0, "RPBE": 0.0}, {"member": "SiH2Cl2", "note": "The precursor's carbon has no sink in the model's main runs, so any that stays shuts the face, and limits the growth by assumption. A lack of deposition by the precursor alone, or a window's upper end, is therefore no sign that it's stable. In the other limit, if its carbon can also become graphite with no barrier, which may be too easy, the precursor alone first goes on depositing at 525 °C in rev-vdW-DF2. Only bare C atoms and chains become graphite, so any other fragments can jam the face, and delay that by over 100 K. ", "rev-vdW-DF2": 0.0, "r²SCAN+rVV10": 0.0, "optB88-vdW": 0.0, "RPBE": 0.0}, {"member": "SiH2I2", "note": "The precursor's carbon has no sink in the model's main runs, so any that stays shuts the face, and limits the growth by assumption. A lack of deposition by the precursor alone, or a window's upper end, is therefore no sign that it's stable. In the other limit, if its carbon can also become graphite with no barrier, which may be too easy, the precursor alone first goes on depositing at 525 °C in rev-vdW-DF2. Only bare C atoms and chains become graphite, so any other fragments can jam the face, and delay that by over 100 K. ", "rev-vdW-DF2": 0.0, "r²SCAN+rVV10": 0.0, "optB88-vdW": 0.0, "RPBE": 0.0}, {"member": "SiH3CH3", "note": "The precursor's carbon has no sink in the model's main runs, so any that stays shuts the face, and limits the growth by assumption. A lack of deposition by the precursor alone, or a window's upper end, is therefore no sign that it's stable. In the other limit, if its carbon can also become graphite with no barrier, which may be too easy, the precursor alone first goes on depositing at 525 °C in rev-vdW-DF2. Only bare C atoms and chains become graphite, so any other fragments can jam the face, and delay that by over 100 K.", "rev-vdW-DF2": 0.0, "r²SCAN+rVV10": 0.0, "optB88-vdW": 0.0, "RPBE": 0.0}, {"member": "SiH3Cl", "note": "The precursor's carbon has no sink in the model's main runs, so any that stays shuts the face, and limits the growth by assumption. A lack of deposition by the precursor alone, or a window's upper end, is therefore no sign that it's stable. In the other limit, if its carbon can also become graphite with no barrier, which may be too easy, the precursor alone first goes on depositing at 525 °C in rev-vdW-DF2. Only bare C atoms and chains become graphite, so any other fragments can jam the face, and delay that by over 100 K.", "rev-vdW-DF2": 0.0, "r²SCAN+rVV10": 0.0, "optB88-vdW": 0.0, "RPBE": 0.0}, {"member": "SiH3N(CH3)2", "note": "The precursor's carbon has no sink in the model's main runs, so any that stays shuts the face, and limits the growth by assumption. A lack of deposition by the precursor alone, or a window's upper end, is therefore no sign that it's stable. In the other limit, if its carbon can also become graphite with no barrier, which may be too easy, the precursor alone first goes on depositing at 525 °C in rev-vdW-DF2. Only bare C atoms and chains become graphite, so any other fragments can jam the face, and delay that by over 100 K.", "rev-vdW-DF2": 0.0, "r²SCAN+rVV10": 0.0, "optB88-vdW": 0.0, "RPBE": 0.0}, {"member": "SiH4", "note": "The precursor's carbon has no sink in the model's main runs, so any that stays shuts the face, and limits the growth by assumption. A lack of deposition by the precursor alone, or a window's upper end, is therefore no sign that it's stable. In the other limit, if its carbon can also become graphite with no barrier, which may be too easy, the precursor alone first goes on depositing at 525 °C in rev-vdW-DF2. Only bare C atoms and chains become graphite, so any other fragments can jam the face, and delay that by over 100 K.", "rev-vdW-DF2": 0.0, "r²SCAN+rVV10": 0.0, "optB88-vdW": 0.0, "RPBE": 0.0}, {"member": "SiH4 and then H2", "note": "The precursor's carbon has no sink in the model's main runs, so any that stays shuts the face, and limits the growth by assumption. A lack of deposition by the precursor alone, or a window's upper end, is therefore no sign that it's stable. In the other limit, if its carbon can also become graphite with no barrier, which may be too easy, the precursor alone first goes on depositing at 525 °C in rev-vdW-DF2. Only bare C atoms and chains become graphite, so any other fragments can jam the face, and delay that by over 100 K.", "rev-vdW-DF2": 0.0, "r²SCAN+rVV10": 0.0, "optB88-vdW": 0.0, "RPBE": 0.0}, {"member": "SiHCl3 and then H2", "note": "The precursor's carbon has no sink in the model's main runs, so any that stays shuts the face, and limits the growth by assumption. A lack of deposition by the precursor alone, or a window's upper end, is therefore no sign that it's stable. In the other limit, if its carbon can also become graphite with no barrier, which may be too easy, the precursor alone first goes on depositing at 525 °C in rev-vdW-DF2. Only bare C atoms and chains become graphite, so any other fragments can jam the face, and delay that by over 100 K. ", "rev-vdW-DF2": 0.0, "r²SCAN+rVV10": 0.0, "optB88-vdW": 0.0, "RPBE": 0.0}], "agreement": {"margin": 25.0, "all methods but RPBE": {"on_each_member's_sign": {"agree": 0, "disagree": 0, "too_close_to_tell": 12}, "on_each_pair's_order": {"agree": 0, "disagree": 0, "too_close_to_tell": 66}}, "all methods": {"on_each_member's_sign": {"agree": 0, "disagree": 0, "too_close_to_tell": 12}, "on_each_pair's_order": {"agree": 0, "disagree": 0, "too_close_to_tell": 66}}, "r²SCAN+rVV10 against rev-vdW-DF2": {"on_each_member's_sign": {"agree": 0, "disagree": 0, "too_close_to_tell": 12}, "on_each_pair's_order": {"agree": 0, "disagree": 0, "too_close_to_tell": 66}, "mean_difference": 0.0, "mean_absolute_difference_as_percent_of_the_mean_size": null, "mean_absolute_difference_in_changes_between_members_as_percent_of_their_mean_size": null}, "optB88-vdW against rev-vdW-DF2": {"on_each_member's_sign": {"agree": 0, "disagree": 0, "too_close_to_tell": 12}, "on_each_pair's_order": {"agree": 0, "disagree": 0, "too_close_to_tell": 66}, "mean_difference": 0.0, "mean_absolute_difference_as_percent_of_the_mean_size": null, "mean_absolute_difference_in_changes_between_members_as_percent_of_their_mean_size": null}, "RPBE against rev-vdW-DF2": {"on_each_member's_sign": {"agree": 0, "disagree": 0, "too_close_to_tell": 12}, "on_each_pair's_order": {"agree": 0, "disagree": 0, "too_close_to_tell": 66}, "mean_difference": 0.0, "mean_absolute_difference_as_percent_of_the_mean_size": null, "mean_absolute_difference_in_changes_between_members_as_percent_of_their_mean_size": null}}}]}